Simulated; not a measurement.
{"formula": "SrGaF5", "space_group": "P2_12_12_1", "property": "orbital make-up of the electronic states", "method": {"name": "r²SCAN, with Löwdin's projections of the states", "program": "our DFT code", "known_error": "In our tests on 61 crystals, our DFT code and VASP agreed within 0.05 eV on a centre and 1 point on a share nine times in ten, but another choice of orbitals often changes a share by 10 to 60% of itself, and typically moves a centre by 0.1 eV, or by 0.3 for an early metal's d and 0.7 for a metal's p."}, "notes": ["Our DFT code projects the states on free atoms' orbitals, made orthogonal by Löwdin's method, and our own script averages over energy, so counts and shares are approximate.", "A shell's centre is the mean energy of the middle 80% of its filled states, over all its element's atoms, and its marks are the means around their 10% and 90% points. Its count includes its share of the bonds, so a formally empty shell has one too.", "What a shell has below the lowest energy that is counted, as in the 2s bands of N, O and F, is left out, so its count can be short.", "Energies are from the valence-band top, and states are counted down to −12 eV, or −17 for Ga 4s. A shell may have gaps between its marks, so its centre is a mean and needn't be a level. Weight in a distant band can pull a mark far out, and the centre too.", "The shares of the highest filled and the lowest empty state are means over any states that are degenerate with them. Those within 0.3 eV can differ, since a flatter band nearby can outweigh that state.", "The empty d shell of Sr is projected on for the shares, and not for the counts.", "The d shell of Sr is wide enough to take in part of the neighbours' states, so its weight in the filled states can be too high.", "The remaining notes are on the crystal's structure and ground state.", "The gap of a halide in r²SCAN is typically 25 to 35% too narrow, by our tests."], "caution": "Some of these results are doubtful; see the notes after them.", "values": {"filled_shells": {"Ga 4s": {"electrons_per_atom": 0.4, "centre_eV": -4.95, "lower_mark_eV": -5.7, "upper_mark_eV": -3.5}, "Ga 4p": {"electrons_per_atom": 0.5, "centre_eV": -2.91, "lower_mark_eV": -4.1, "upper_mark_eV": -1.6}, "F 2p": {"electrons_per_atom": 5.7, "centre_eV": -1.42, "lower_mark_eV": -3.6, "upper_mark_eV": -0.3}}, "shares_within_0.3_eV_of_the_valence_band_top_percent": {"F 2p": 99, "the rest": 1}, "shares_within_0.3_eV_of_the_conduction_band_bottom_percent": {"Ga 4s": 32, "F 2p": 10, "Ga 4p": 3, "the rest": 55}, "shares_of_the_highest_filled_state_percent": {"F 2p": 99, "the rest": 1}, "shares_of_the_lowest_empty_state_percent": {"Ga 4s": 30, "F 2p": 8, "Ga 4p": 2, "the rest": 60}}, "structure": {"cell": {"a": 4.999, "b": 5.457, "c": 13.466}, "sites": [["Sr", "4a", 0.2445, 0.1486, 0.1571], ["Ga", "4a", 0.1881, 0.1407, 0.4101], ["F", "4a", 0.0363, 0.8708, 0.4707], ["F", "4a", 0.061, 0.8555, 0.018], ["F", "4a", 0.0707, 0.64, 0.1921], ["F", "4a", 0.099, 0.0503, 0.8263], ["F", "4a", 0.1705, 0.5786, 0.8547]], "relaxed_in": "r²SCAN", "starting_structure": "a guess, made by putting other elements into another crystal's structure, and relaxing or resizing it with learned potentials"}, "ground_state": {"method": "r²SCAN", "program": "our DFT code", "energy_above_hull_meV_per_atom": 16, "magnetic_order": "none"}, "notes_on_the_results": {"notes": ["The rest of the states lies in shells that aren't named, such as most elements' outer s, or in no orbital, as between the atoms. At the conduction-band bottom it is so large that the named shells are a poor description. Most metals' empty p shells aren't projected on, so their neighbours' counts and shares take in part of that weight.", "The remaining notes are on the crystal's structure and ground state.", "The crystal lies 16 meV per atom above another structure of this formula, one built by analogy with a form of SrAlF₅, in space group P2_1/c."]}, "run_times": {"this_property": ["Our DFT code, r²SCAN single point with density of states, 2 runs (28 atoms, 75 k-points, 550-point k-mesh for the density of states): 57 to 76 s each on 16 vCPUs (AMD EPYC).", "Of these, the runs added for the analysis of the shells (methods run: r²SCAN) used 20 vCPU-minutes.", "Of these, the runs added for the analysis of the band edges (methods run: r²SCAN) used 15 vCPU-minutes.", "A calculation may also rest on runs that weren't added for it."]}}